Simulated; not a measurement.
{"reaction": "Al(CH3)2Cl + Al(N(CH3)2)3 → Al(N(CH3)2)(CH3)2 + Al(N(CH3)2)2Cl", "what": "Exchange of ligands in the gas: Cl on Al changes places with N(CH3)2 on the Al of Al(N(CH3)2)3.", "about": "One reaction of two uncharged molecules in the gas. The first is a precursor for atomic layer or chemical vapour deposition, a fragment of one or the product of its earlier exchanges, and the other a co-reactant, etchant, by-product or radical that it may meet. Such reactions run where doses overlap, and are only analogues of those on a surface. The reaction was listed by rule, so the same pair may react faster in another way, and its molecules may never have been made. Each is taken as a monomer, though some, such as BH3 and many of Al's, dimerise. Formulas show which atoms are joined, and no multiple bonds.", "method": {"program": "PySCF 2.15.1, in Gaussian basis sets with density fitting. Elements beyond Kr have scalar-relativistic core potentials, and lighter ones no relativity.", "search": "The learned potential OrbMol-v2 searched each molecule's shapes, conformers and spins. It sought the path from random guesses with the bonds half made, and by drawing the free molecules together, and followed each saddle down on both sides. Isomers of one complex are taken to interconvert freely.", "structures": "The lowest few forms of each molecule and the lowest path's saddles were relaxed in ωB97X-D3(BJ), in def2-TZVP with def2-SVP on C and H. So were that path's intermediates, and the reactants' complex and the deepest one where the potential binds them by over 34 kJ/mol, in one whole spin. That functional also gave the harmonic vibrations (by finite differences), the dipoles, the Mayer bond orders and the Hirshfeld charges, whose free atoms are spherical, spin-restricted Hartree–Fock ones.", "energies": "Single points on those structures in def2-TZVPD, with no counterpoise correction. ωB97M-V is the main method, and each molecule has the spin that is lowest in it. Open shells are unrestricted, and so is a singlet saddle, pair's complex or molecule with a partly filled d shell, where ωB97X-D3(BJ) finds that lower. Those states were tested for stability only in that functional, from which the others start. The d⁰ molecules of Cr, Ru and Os were tested too, unless a doubt says otherwise, but are taken as open shells only where all four functionals prefer that by 8 kJ/mol or more, since exact exchange favours it. Other singlet molecules are restricted and untested. r²SCAN has no exact exchange, and usually puts barriers too low. Spin–orbit coupling is left out, but for the levels of free O, OH and halogen atoms, which are from separate first-order PBE0 runs in our DFT code.", "thermal_terms": "Ideal gases at 1 bar, of rigid rotors with unscaled harmonic vibrations, each in one conformer. The entropy of modes under about 100 cm⁻¹ is damped by Grimme's formula. All the methods share these terms.", "rates": "Transition-state theory from the free reactants over each saddle, with Eckart's tunnelling. That is in series with their meeting, as hard spheres 5 Å across, and with the products' parting, by detailed balance with such a meeting (or for a single product, with its falling apart at kT/h). They're forward rates, in the limit of high pressure, with any complex in a steady state. An error of 10 kJ/mol changes one eightfold at 300 °C. The shared entropies' error can be tenfold too, and isn't in the spread."}, "known_errors": ["Against measurements on small molecules, ωB97M-V missed three of our five marks. Its reaction enthalpies are off by 7 kJ/mol on average (8%) in 27 cases with no transition metal, which passed, and by 20 (24%) in 14 with one, which missed. Its 16 rates of abstraction are off threefold on average, which passed. Its 12 other rates are off twentyfold, and their changes between like cases by 106%, which missed. The worst are its only two of transition metals: Ti(NMe2)4 with NH3 is ten million times too slow, for no known reason, and Fe(CO)4 with H2, which changes spin, 20,000 times too fast. Its 20 activation energies are off by 7 kJ/mol (42%), which missed. In that order CCSD(T), which lacks that Ti case, is off by 6%, 16%, elevenfold, eightfold and 21%. Four more cases have no calculated rate. Nearly all the rates are of silanes and germanes, and none is of Mo, W, Ru, Rh or Ir, nor of an exchange between centres, a silylation, an addition to an oxo or a transfer of O.", "In 47 random cases with a rate, most of them small, a separate search from other random starts gave one over ten times higher in 1 (2%), by 300,000 times, and over ten times lower in 2.", "DFT refines only the potential's lowest saddle for a stage, unless that fails. "], "molecules": {"Al(CH3)2Cl": {"spin": "singlet", "reacting_bonds": ["Al–Cl 2.11 Å, order 1.14"], "charges_e": ["Al +0.58"], "dipole_D": 2.18, "symmetry_number": 2}, "Al(N(CH3)2)3": {"spin": "singlet", "reacting_bonds": ["Al–N 1.78 Å, order 1.11"], "charges_e": ["Al +0.58"], "dipole_D": 0.0, "symmetry_number": 6}, "Al(N(CH3)2)(CH3)2": {"spin": "singlet", "reacting_bonds": ["Al–N 1.78 Å, order 1.14"], "charges_e": ["Al +0.57"], "dipole_D": 0.17, "symmetry_number": 2}, "Al(N(CH3)2)2Cl": {"spin": "singlet", "reacting_bonds": ["Al–Cl 2.10 Å, order 1.13"], "charges_e": ["Al +0.57"], "dipole_D": 2.26, "symmetry_number": 2}}, "reaction_enthalpy_at_298_K_kJ_mol": {"ωB97M-V": -7.1, "PW6B95-D3(BJ)": -6.6, "PBE0-D3(BJ)": -7.6, "r²SCAN-D4": -7.8, "range": "1.2 kJ/mol, of values near zero", "signs": "agree"}, "of_which_zero_point_kJ_mol": 1.6, "reaction_entropy_at_298_K_J_mol_K": 6.0, "ωB97M-V_reaction_free_energy_at_1_bar_kJ_mol": {"100 °C": -9.5, "200 °C": -10.2, "300 °C": -11.1, "400 °C": -11.9}, "paths": [{"whole_spin": "singlet", "tries": 100, "path": "The lowest found. A lower one may exist.", "stages": [{"no_barrier": "On the potential the free reactants can fall together into an intermediate with both the old and the new bonds with no barrier. ωB97X-D3(BJ) single points at 24 places on that approach, from +4 to -211 kJ/mol over those molecules in their lowest spins, show none over 4 kJ/mol, though one between two of them wouldn't show, and that functional and basis tend to bind more than ωB97M-V does."}, {"no_barrier": "On the potential the free products can fall together into an intermediate with both the old and the new bonds with no barrier. ωB97X-D3(BJ) single points at 23 places on that approach, from +5 to -207 kJ/mol over those molecules in their lowest spins, show none over 4 kJ/mol, though one between two of them wouldn't show, and that functional and basis tend to bind more than ωB97M-V does."}], "lowest_complexes_found": [{"what": "the products' complex", "enthalpy_over_the_free_reactants_at_298_K_kJ_mol": {"ωB97M-V": -247.7, "PW6B95-D3(BJ)": -244.2, "PBE0-D3(BJ)": -247.2, "r²SCAN-D4": -242.9, "range": "4.8 kJ/mol, 2% of their mean size", "signs": "agree"}, "entropy_at_298_K_J_mol_K": -220.7, "parting": ["Al–Cl 4.38 Å, order 0.00", "Al–N 1.94 Å, order 0.70"], "forming": ["Al–N 1.97 Å, order 0.60", "Al–Cl 2.14 Å, order 1.14"], "other_bonds_between_the_two": ["Al–N 1.97 Å, order 0.60"], "charge_on_the_first_reactants_atoms_e": -0.21}, {"what": "an intermediate with both the old and the new bonds", "enthalpy_over_the_free_reactants_at_298_K_kJ_mol": {"ωB97M-V": -179.6, "PW6B95-D3(BJ)": -179.5, "PBE0-D3(BJ)": -180.2, "r²SCAN-D4": -176.6, "range": "3.6 kJ/mol, 2% of their mean size", "signs": "agree"}, "entropy_at_298_K_J_mol_K": -195.8, "parting": ["Al–Cl 2.33 Å, order 0.59", "Al–N 1.95 Å, order 0.67"], "forming": ["Al–N 1.95 Å, order 0.65", "Al–Cl 2.29 Å, order 0.64"], "charge_on_the_first_reactants_atoms_e": -0.03}, {"what": "the reactants' complex", "enthalpy_over_the_free_reactants_at_298_K_kJ_mol": {"ωB97M-V": -149.0, "PW6B95-D3(BJ)": -150.1, "PBE0-D3(BJ)": -153.2, "r²SCAN-D4": -150.4, "range": "4.2 kJ/mol, 3% of their mean size", "signs": "agree"}, "entropy_at_298_K_J_mol_K": -204.1, "parting": ["Al–Cl 2.13 Å, order 1.13", "Al–N 1.95 Å, order 0.63"], "forming": ["Al–N 1.92 Å, order 0.66", "Al–Cl 4.31 Å, order 0.00"], "other_bonds_between_the_two": ["Al–Al 2.64 Å, order 0.17", "C–Al 2.13 Å, order 0.67"], "charge_on_the_first_reactants_atoms_e": -0.05}]}], "rates": {"no_saddle": "The methods enter only by the reaction's free energy, so their agreement says nothing of the rate's error.", "°C": [100, 200, 300, 400], "log10_rate_constant_cm3_per_molecule_and_s": {"hard spheres": [-9.6, -9.5, -9.5, -9.5]}, "ωB97M-V_log10_chance_per_collision": [0.0, 0.0, 0.0, 0.0], "ωB97M-V_limited_at_300_°C_by": "the reactants' meeting, so this is only a ceiling, and the need to line up can make the real rate far lower"}, "doubts": ["Some of these results are doubtful; see the notes after them."], "notes_on_the_results": {"doubts": ["At 100 °C and 1 bar a complex's free energy in ωB97M-V is 156 kJ/mol under both the free reactants' and the products'. So once collisions have cooled it the pair can be held there, and the products may come far more slowly than this rate, which counts only free reactants."]}, "run_times": ["search over shapes, conformers and spins, with the learned potential OrbMol-v2, 3 runs (10 to 20 atoms): 28 to 57 s each on 4 vCPUs (AMD EPYC).", "ωB97X-D3(BJ) relaxations and vibrations, and single points in four functionals, in PySCF (10 atoms): 141 s on 4 vCPUs (AMD EPYC).", "search over shapes, conformers and spins, with the learned potential OrbMol-v2 (28 atoms): 123 s on 16 vCPUs (AMD EPYC).", "ωB97X-D3(BJ) relaxations and vibrations, and single points in four functionals, in PySCF (28 atoms): 1,302 s on 16 vCPUs (AMD EPYC).", "ωB97X-D3(BJ) relaxations and vibrations, and single points in four functionals, in PySCF, 2 runs (18 to 20 atoms): 494 to 1,005 s each on 8 vCPUs (AMD EPYC, Intel Xeon).", "search for a reaction's path, with the learned potential OrbMol-v2 (38 atoms): 2,875 s on 16 vCPUs (AMD EPYC).", "ωB97X-D3(BJ) single points along a path, in PySCF, 2 runs (38 atoms): 811 to 840 s each on 32 vCPUs (AMD EPYC, Intel Xeon).", "ωB97X-D3(BJ) relaxation of a complex, its vibrations, and single points in four functionals, in PySCF, 3 runs (38 atoms): 4,378 to 5,507 s each on 32 vCPUs (AMD EPYC, Intel Xeon)."]}